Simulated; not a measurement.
{"subject": "Diffusion of Ga along the (11-21)[1-100] symmetric tilt boundary of Ru (hcp)", "series": ["Solutes and the host's own atoms diffusing along the (11-21)[1-100] symmetric tilt boundary of Ru (hcp), in which the moving element changes", "Diffusion of Ga along grain boundaries of Ru (hcp), in which the boundary changes", "Diffusion of Ga along the (11-21)[1-100] symmetric tilt boundary of metals, in which the host changes"], "method": "Plane-wave PAW r²SCAN, at a cutoff of 450 eV, with no spin–orbit coupling, zero-point energy, tunnelling or entropy. The periodic cell has 160 sites and one defect, 9.4 Å from its images. Its size is fixed, as are the atoms at its second boundary, 12.9 Å away. The perfect crystal's cell has 96 sites, and meshes that are about as dense. A learned potential proposed the defect's forms and the hops between them, some of several atoms at once, within about 4.5 Å of the boundary. An optimiser of ours then relaxed on r²SCAN's forces the forms that might be lowest, and the forms and saddles of the lowest routes, aiming at 0.03 eV/Å, on 5 k-points and with a Gaussian smearing of 0.25 eV. Those runs had no spin. It passed by those of the host's hops that the potential, corrected by the case's DFT results, put about 0.3 eV or more under their route's top. Hops in which atoms pass from site to site in a ring round the cell were left out. Each relaxed hop was traced from end to end, in steps that move no atom by more than about 1 Å, so a short one may have no points but its ends and its top. No frequencies were calculated. Each energy is a single point on 29 k-points, with a search for lower electronic states, extrapolated from a smearing of 0.15 eV. There the program solves a few k-points and interpolates to the rest, and the search's trials take a coarser mesh. The other methods are such single points on r²SCAN's deciding structures, on 29 k-points, scaled to their own volume of Ru: PBEsol (360 eV, lengths × 0.9954) and RPBE (360 eV, lengths × 1.0116). Lengths, charges and moments are r²SCAN's. A route is a chain of hops that carries Ga on without end, at least partly along the named direction, and its migration barrier is its highest point over that defect's lowest form. A guest and its vacancy or extra atom travel together, within about half the cell's width, so routes on which they part are left out. Each activation energy counts from the lowest state in its own cell, so where the boundary binds the mover it can have a higher one than the crystal and still carry more. An activation energy adds the cost of forming that defect from the lowest state of Ga in the same cell, with the host's atoms taken from or given to the perfect crystal.", "known_errors": "In random cases without a gap, a second search, twice as hard and on another potential, changed the easiest direction's value by 0.03 eV on average (2% of the mean value), and by over 0.1 eV in 4 of 32, and the other direction's by 0.02 eV on average (1% of the mean value), and by over 0.1 eV in 3 of 32. In tests, mostly of metals' grain boundaries, a new search in a cell of about twice the area changed the easiest direction's value by 0.15 eV on average (8% of the mean value), and by over 0.1 eV in 7 of 12, and the other direction's by 0.13 eV on average (6% of the mean value), and by over 0.1 eV in 3 of 11. One ordered boundary or interface at 0 K isn't a real one, which is more disordered and has many routes.", "lab_check": "This sort missed its lab check, of activation energies in metals. Differences between guests in one metal were off by 0.41 eV, or 148% of their measured size. Differences between metals' self-diffusion were off by 0.50 eV, or 54% of their measured size. Most guests' measurements are of the triple product, which includes segregation, and were compared with the route's top over the guest in the perfect crystal. The median of three of our higher-energy boundaries stood for a polycrystal. Each was taken in its easiest direction, though a real polycrystal needs the harder ones too.", "clean_boundary": {"method": "r²SCAN", "crystal": "hcp", "disorientation_deg": 35.21, "energy_J_m2": 0.995, "excess_volume_A": 0.05, "work_of_separation_J_m2": 6.13, "roomiest_hole_radius_A": 1.89, "roomiest_hole_radius_in_the_bulk_A": 1.89, "repeat_in_coincidence_cells": 1, "found_by": "A search of 2,897 trials on interatomic potentials, ranked by the learned PET-MAD, varied the grains' slide, the boundary's number of atoms and its repeat, at the crystal's composition. r²SCAN relaxed the lowest candidates, and this is the lowest of those that ended soundly, or the simplest that ties with it."}, "in_the_perfect_crystal": [{"defect": "Ga on a site", "searched": {"PET-MAD": {"starts": 5, "forms": 1}, "r²SCAN": {"forms": 1}}, "forms": [{"form": "A", "Ga": {"neighbours_A": {"Ru": [2.67, 2.67, 2.67, 2.67, 2.67, 2.67, 2.73, 2.73, 2.73, 2.73, 2.73, 2.73]}, "next_atom_beyond_those_A": 3.78, "Voronoi_volume_A3": 13.9, "from_the_nearest_Ru_site_A": 0.0, "Bader_charge_e": 0.44}, "over_the_lowest_form_eV": {"r²SCAN": 0.0}}], "lowest_form_over_the_lowest_state_of_Ga_here_eV": {"r²SCAN": 0.0, "PBEsol": 0.0, "RPBE": 0.0}}, {"defect": "Ga in place of Ru, with one Ru vacancy", "searched": {"PET-MAD": {"starts": 40, "forms": 10, "paths": 31}, "r²SCAN": {"forms": 4, "paths": 2, "further_tops_looked_at": 3}}, "forms": [{"form": "A", "Ga": {"neighbours_A": {"Ru": [2.63, 2.63, 2.66, 2.67, 2.7, 2.71, 2.72, 2.73, 2.73, 2.77, 2.77]}, "next_atom_beyond_those_A": 3.73, "Voronoi_volume_A3": 15.1, "from_the_nearest_Ru_site_A": 0.08, "Bader_charge_e": 0.41}, "emptiest_Ru_site_before_it_was_emptied": {"neighbours_A": {"Ru": [2.64, 2.64, 2.64, 2.64, 2.64, 2.64, 2.7, 2.7, 2.7, 2.7, 2.7, 2.7]}, "next_atom_beyond_those_A": 3.78, "Voronoi_volume_A3": 13.5}, "nearest_atom_to_that_site_now_A": 2.56, "Ga_to_that_A": 2.56, "over_the_lowest_form_eV": {"r²SCAN": 0.0}}, {"form": "B", "Ga": {"neighbours_A": {"Ru": [2.64, 2.65, 2.66, 2.66, 2.68, 2.69, 2.69, 2.72, 2.74, 2.76, 2.81]}, "next_atom_beyond_those_A": 3.73, "Voronoi_volume_A3": 15.0, "from_the_nearest_Ru_site_A": 0.06, "Bader_charge_e": 0.39}, "emptiest_Ru_site_before_it_was_emptied": {"neighbours_A": {"Ru": [2.64, 2.64, 2.64, 2.64, 2.64, 2.64, 2.7, 2.7, 2.7, 2.7, 2.7, 2.7]}, "next_atom_beyond_those_A": 3.78, "Voronoi_volume_A3": 13.5}, "nearest_atom_to_that_site_now_A": 2.61, "Ga_to_that_A": 2.65, "over_the_lowest_form_eV": {"r²SCAN": 0.08}}], "lowest_form_over_the_lowest_state_of_Ga_here_eV": {"r²SCAN": 2.5, "PBEsol": 2.69, "RPBE": 2.34}, "main_hops": [{"hop": 1, "between_forms": ["A", "A"], "atoms_that_move_A": [["Ga", 2.48]], "Ga_at_the_top": {"neighbours_A": {"Ru": [2.43, 2.43, 2.43, 2.43]}, "next_atom_beyond_those_A": 2.99, "Voronoi_volume_A3": 17.3, "Bader_charge_e": 0.51}, "top_over_its_two_ends_eV": {"r²SCAN": [0.76, 0.76]}, "top_over_the_lowest_form_eV": {"r²SCAN": 0.76}}, {"hop": 2, "between_forms": ["A", "B"], "atoms_that_move_A": [["Ru", 2.64]], "Ru_at_the_top": {"neighbours_A": {"Ru": [2.43, 2.45, 2.47], "Ga": [2.49]}, "next_atom_beyond_those_A": 2.93, "Voronoi_volume_A3": 17.3, "Bader_charge_e": -0.02}, "top_over_its_two_ends_eV": {"r²SCAN": [2.16, 2.09]}, "top_over_the_lowest_form_eV": {"r²SCAN": 2.16}}], "lowest_route_in_any_direction": {"hops_in_a_repeat": 6, "repeat_A": 4.26, "highest_hop": 2, "migration_barrier_eV": {"r²SCAN": 2.16, "PBEsol": 2.24, "RPBE": 2.02}}}, {"defect": "Ga as an interstitial, or on a site beside an interstitial Ru atom", "not_calculated": "The learned potential put this defect's forms, and any routes that it found, over 1 eV above another's."}], "at_the_boundary": [{"defect": "Ga on a site", "searched": {"PET-MAD": {"starts": 23, "forms": 7}, "r²SCAN": {"forms": 4}}, "forms": [{"form": "A", "Ga": {"height_A": 0.69, "neighbours_A": {"Ru": [2.53, 2.56, 2.58, 2.62, 2.69, 2.69, 2.71, 2.71, 2.72, 2.85, 2.96, 3.07]}, "next_atom_beyond_those_A": 3.4, "Voronoi_volume_A3": 13.9, "from_the_nearest_Ru_site_A": 0.08, "Bader_charge_e": 0.43}, "over_the_lowest_form_eV": {"r²SCAN": 0.0}}, {"form": "B", "Ga": {"height_A": 1.35, "neighbours_A": {"Ru": [2.55, 2.56, 2.57, 2.65, 2.67, 2.67, 2.71, 2.71, 2.75, 2.76, 2.97, 3.18]}, "next_atom_beyond_those_A": 3.33, "Voronoi_volume_A3": 14.0, "from_the_nearest_Ru_site_A": 0.05, "Bader_charge_e": 0.44}, "over_the_lowest_form_eV": {"r²SCAN": 0.04}}, {"form": "C", "Ga": {"height_A": 0.0, "neighbours_A": {"Ru": [2.54, 2.55, 2.6, 2.6, 2.65, 2.65, 2.74, 2.74, 2.8, 2.8, 2.94, 2.94]}, "next_atom_beyond_those_A": 3.64, "Voronoi_volume_A3": 13.9, "from_the_nearest_Ru_site_A": 0.02, "Bader_charge_e": 0.41}, "over_the_lowest_form_eV": {"r²SCAN": 0.05}}], "lowest_form_over_the_lowest_state_of_Ga_here_eV": {"r²SCAN": 0.0, "PBEsol": 0.0, "RPBE": 0.0}}, {"defect": "Ga in place of Ru, with one Ru vacancy", "searched": {"PET-MAD": {"starts": 267, "forms": 239, "paths": 744}, "r²SCAN": {"forms": 19, "paths": 9, "further_tops_looked_at": 17}}, "forms": [{"form": "A", "Ga": {"height_A": 0.7, "neighbours_A": {"Ru": [2.53, 2.55, 2.61, 2.65, 2.66, 2.67, 2.68, 2.72, 2.77, 2.97, 3.09]}, "next_atom_beyond_those_A": 3.38, "Voronoi_volume_A3": 14.8, "from_the_nearest_Ru_site_A": 0.05, "Bader_charge_e": 0.41}, "emptiest_Ru_site_before_it_was_emptied": {"height_A": 1.34, "neighbours_A": {"Ru": [2.57, 2.58, 2.58, 2.63, 2.67, 2.67, 2.68, 2.69, 2.69, 2.7, 2.85, 3.11]}, "next_atom_beyond_those_A": 3.41, "Voronoi_volume_A3": 13.7}, "nearest_atom_to_that_site_now_A": 2.32, "Ga_to_that_A": 2.67, "over_the_lowest_form_eV": {"r²SCAN": 0.0}}, {"form": "B", "Ga": {"height_A": 1.25, "neighbours_A": {"Ru": [2.59, 2.59, 2.59, 2.64, 2.66, 2.72, 2.76, 2.86, 2.86, 2.91, 3.04]}, "next_atom_beyond_those_A": 3.42, "Voronoi_volume_A3": 15.9, "from_the_nearest_Ru_site_A": 0.26, "Bader_charge_e": 0.42}, "emptiest_Ru_site_before_it_was_emptied": {"height_A": 0.72, "neighbours_A": {"Ru": [2.52, 2.57, 2.61, 2.64, 2.65, 2.65, 2.66, 2.67, 2.7, 2.72, 2.99, 3.11]}, "next_atom_beyond_those_A": 3.41, "Voronoi_volume_A3": 13.7}, "nearest_atom_to_that_site_now_A": 2.32, "Ga_to_that_A": 2.32, "over_the_lowest_form_eV": {"r²SCAN": 0.06}}, {"form": "C", "Ga": {"height_A": 0.68, "neighbours_A": {"Ru": [2.5, 2.55, 2.58, 2.59, 2.65, 2.68, 2.69, 2.71, 2.71, 2.92, 3.0, 3.03]}, "next_atom_beyond_those_A": 3.41, "Voronoi_volume_A3": 13.8, "from_the_nearest_Ru_site_A": 0.09, "Bader_charge_e": 0.43}, "emptiest_Ru_site_before_it_was_emptied": {"height_A": 0.72, "neighbours_A": {"Ru": [2.52, 2.57, 2.61, 2.64, 2.65, 2.65, 2.66, 2.67, 2.7, 2.72, 2.99, 3.11]}, "next_atom_beyond_those_A": 3.41, "Voronoi_volume_A3": 13.7}, "nearest_atom_to_that_site_now_A": 2.3, "Ga_to_that_A": 4.61, "over_the_lowest_form_eV": {"r²SCAN": 0.07}}, {"form": "D", "Ga": {"height_A": 0.65, "neighbours_A": {"Ru": [2.5, 2.54, 2.56, 2.57, 2.66, 2.7, 2.7, 2.73, 2.75, 2.97, 2.98]}, "next_atom_beyond_those_A": 3.42, "Voronoi_volume_A3": 14.4, "from_the_nearest_Ru_site_A": 0.15, "Bader_charge_e": 0.4}, "emptiest_Ru_site_before_it_was_emptied": {"height_A": 0.72, "neighbours_A": {"Ru": [2.52, 2.57, 2.61, 2.64, 2.65, 2.65, 2.66, 2.67, 2.7, 2.72, 2.99, 3.11]}, "next_atom_beyond_those_A": 3.41, "Voronoi_volume_A3": 13.7}, "nearest_atom_to_that_site_now_A": 2.35, "Ga_to_that_A": 2.84, "over_the_lowest_form_eV": {"r²SCAN": 0.13}}, {"form": "E", "Ga": {"height_A": 0.0, "neighbours_A": {"Ru": [2.49, 2.51, 2.57, 2.61, 2.63, 2.64, 2.7, 2.71, 2.77, 2.8, 3.03, 3.03]}, "next_atom_beyond_those_A": 3.62, "Voronoi_volume_A3": 13.7, "from_the_nearest_Ru_site_A": 0.02, "Bader_charge_e": 0.43}, "emptiest_Ru_site_before_it_was_emptied": {"height_A": 0.0, "neighbours_A": {"Ru": [2.58, 2.58, 2.61, 2.61, 2.65, 2.65, 2.71, 2.71, 2.78, 2.78, 2.85, 2.85]}, "next_atom_beyond_those_A": 3.63, "Voronoi_volume_A3": 13.7}, "nearest_atom_to_that_site_now_A": 2.35, "Ga_to_that_A": 4.68, "over_the_lowest_form_eV": {"r²SCAN": 0.19}}, {"form": "F", "Ga": {"height_A": 0.65, "neighbours_A": {"Ru": [2.53, 2.54, 2.63, 2.64, 2.64, 2.68, 2.78, 2.81, 2.81, 2.94, 2.94]}, "next_atom_beyond_those_A": 3.43, "Voronoi_volume_A3": 15.1, "from_the_nearest_Ru_site_A": 0.12, "Bader_charge_e": 0.41}, "emptiest_Ru_site_before_it_was_emptied": {"height_A": 0.0, "neighbours_A": {"Ru": [2.58, 2.58, 2.61, 2.61, 2.65, 2.65, 2.71, 2.71, 2.78, 2.78, 2.85, 2.85]}, "next_atom_beyond_those_A": 3.63, "Voronoi_volume_A3": 13.7}, "nearest_atom_to_that_site_now_A": 2.46, "Ga_to_that_A": 2.57, "over_the_lowest_form_eV": {"r²SCAN": 0.26}}, {"form": "G", "Ga": {"height_A": 0.01, "neighbours_A": {"Ru": [2.54, 2.55, 2.6, 2.61, 2.63, 2.64, 2.73, 2.75, 2.76, 2.78, 2.92, 2.96]}, "next_atom_beyond_those_A": 3.62, "Voronoi_volume_A3": 13.8, "from_the_nearest_Ru_site_A": 0.03, "Bader_charge_e": 0.41}, "emptiest_Ru_site_before_it_was_emptied": {"height_A": 0.72, "neighbours_A": {"Ru": [2.52, 2.57, 2.61, 2.64, 2.65, 2.65, 2.66, 2.67, 2.7, 2.72, 2.99, 3.11]}, "next_atom_beyond_those_A": 3.41, "Voronoi_volume_A3": 13.7}, "nearest_atom_to_that_site_now_A": 2.4, "Ga_to_that_A": 4.03, "over_the_lowest_form_eV": {"r²SCAN": 0.33}}, {"form": "H", "Ga": {"height_A": 0.7, "neighbours_A": {"Ru": [2.54, 2.55, 2.57, 2.62, 2.65, 2.65, 2.7, 2.7, 2.72, 2.82, 2.9]}, "next_atom_beyond_those_A": 3.38, "Voronoi_volume_A3": 14.0, "from_the_nearest_Ru_site_A": 0.07, "Bader_charge_e": 0.39}, "emptiest_Ru_site_before_it_was_emptied": {"height_A": 1.34, "neighbours_A": {"Ru": [2.57, 2.58, 2.58, 2.63, 2.67, 2.67, 2.68, 2.69, 2.69, 2.7, 2.85, 3.11]}, "next_atom_beyond_those_A": 3.41, "Voronoi_volume_A3": 13.7}, "nearest_atom_to_that_site_now_A": 2.44, "Ga_to_that_A": 3.09, "over_the_lowest_form_eV": {"r²SCAN": 0.37}}], "lowest_form_over_the_lowest_state_of_Ga_here_eV": {"r²SCAN": 1.69, "PBEsol": 1.88, "RPBE": 1.6}, "main_hops": [{"hop": 1, "between_forms": ["D", "D"], "atoms_that_move_A": [["Ga", 2.7]], "Ga_at_the_top": {"height_A": 0.0, "neighbours_A": {"Ru": [2.38, 2.38, 2.41, 2.42, 2.42]}, "next_atom_beyond_those_A": 3.14, "Voronoi_volume_A3": 16.4, "Bader_charge_e": 0.44}, "top_over_its_two_ends_eV": {"r²SCAN": [1.23, 1.23]}, "top_over_the_lowest_form_eV": {"r²SCAN": 1.36}}, {"hop": 2, "between_forms": ["F", "H"], "atoms_that_move_A": [["Ru", 2.42]], "Ru_at_the_top": {"height_A": 0.67, "neighbours_A": {"Ru": [2.5, 2.51, 2.54, 2.82, 2.88, 2.97, 3.06, 3.11], "Ga": [2.67]}, "next_atom_beyond_those_A": 3.18, "Voronoi_volume_A3": 17.3, "Bader_charge_e": 0.04}, "top_over_its_two_ends_eV": {"r²SCAN": [1.2, 1.09]}, "top_over_the_lowest_form_eV": {"r²SCAN": 1.46}}, {"hop": 3, "between_forms": ["E", "G"], "atoms_that_move_A": [["Ru", 2.45]], "Ru_at_the_top": {"height_A": 0.27, "neighbours_A": {"Ru": [2.38, 2.47, 2.53, 2.57, 2.77, 3.0, 3.01]}, "next_atom_beyond_those_A": 3.07, "Voronoi_volume_A3": 16.9, "Bader_charge_e": 0.07}, "top_over_its_two_ends_eV": {"r²SCAN": [1.29, 1.14]}, "top_over_the_lowest_form_eV": {"r²SCAN": 1.48}}], "lowest_route_along_[1-100]": {"hops_in_a_repeat": 8, "repeat_A": {"[1-100]": 4.68, "[11-2-6]": 0.0}, "highest_hop": 2, "migration_barrier_eV": {"r²SCAN": 1.46, "PBEsol": 1.47, "RPBE": 1.34}}, "lowest_route_along_[11-2-6]": {"hops_in_a_repeat": 10, "repeat_A": {"[1-100]": 2.34, "[11-2-6]": 4.47}, "highest_hop": 3, "migration_barrier_eV": {"r²SCAN": 1.48, "PBEsol": 1.54, "RPBE": 1.37}}}, {"defect": "Ga as an interstitial, or on a site beside an interstitial Ru atom", "not_calculated": "The learned potential put this defect's forms, and any routes that it found, over 1 eV above another's."}], "result": {"in the perfect crystal": {"carried_in_r²SCAN_by": "Ga in place of Ru, with one Ru vacancy", "activation_energy_eV": {"r²SCAN": 4.66, "PBEsol": 4.93, "RPBE": 4.35}}, "along [1-100]": {"carried_in_r²SCAN_by": "Ga in place of Ru, with one Ru vacancy", "activation_energy_eV": {"r²SCAN": 3.15, "PBEsol": 3.34, "RPBE": 2.94}}, "along [11-2-6]": {"carried_in_r²SCAN_by": "Ga in place of Ru, with one Ru vacancy", "activation_energy_eV": {"r²SCAN": 3.17, "PBEsol": 3.42, "RPBE": 2.97}}, "easiest_top_over_the_lowest_state_in_the_perfect_crystal_eV": {"r²SCAN": 2.53, "PBEsol": 2.7, "RPBE": 2.37}, "easiest_direction_less_the_perfect_crystal_eV": {"r²SCAN": -1.51, "PBEsol": -1.59, "RPBE": -1.41}, "with_the_segregation_energy_counted": {"about": "That difference plus the segregation energy is the change in the activation energy of the flux of Ga, while it's dilute and in equilibrium with the perfect crystal. A strongly bound one soon fills its sites, and then gains less.", "easiest_direction_less_the_perfect_crystal_eV": {"r²SCAN": -2.13, "PBEsol": -2.24, "RPBE": -1.99}, "agreement": "The methods agree on the sign. In r²SCAN, PBEsol and RPBE that flux has a lower activation energy along the boundary. They span 0.25 eV, or 11% of the largest."}, "log10_rates": {"about": "The common logarithm of (kT/h) exp(−E/kT), per second, with that activation energy as E. The prefactor is assumed, and entropies and correlation are left out, so it may be off by a few powers of ten.", "at_100_C": {"easiest direction": {"r²SCAN": -29.7, "PBEsol": -32.2, "RPBE": -26.8, "spread": 5.4}, "perfect crystal": {"r²SCAN": -50.0, "PBEsol": -53.7, "RPBE": -45.9, "spread": 7.8}}, "at_400_C": {"easiest direction": {"r²SCAN": -10.4, "PBEsol": -11.9, "RPBE": -8.9, "spread": 3.0}, "perfect crystal": {"r²SCAN": -21.7, "PBEsol": -23.8, "RPBE": -19.4, "spread": 4.4}}}}, "structures": {"of": "Ga in place of Ru, with one Ru vacancy, at the boundary, relaxed in r²SCAN", "cell_A": [[9.3673, 0.0, 0.0], [-4.6836, 8.9433, 0.0], [0.0, 0.0, 25.8807]], "boundary_at_z_A": 12.94, "symbols": "Ru Ru Ru Ru Ru Ru Ru Ru Ru Ru Ru Ru Ru Ru Ru Ru Ru Ru Ru Ru Ru Ru Ru Ru Ru Ru Ru Ru Ru Ru Ru Ru Ru Ru Ru Ru Ru Ru Ru Ru Ru Ru Ru Ru Ru Ru Ru Ru Ru Ru Ru Ru Ru Ru Ru Ru Ru Ru Ru Ru Ru Ru Ru Ru Ru Ru Ru Ru Ru Ru Ru Ru Ru Ru Ru Ru Ru Ru Ru Ru Ru Ru Ru Ru Ru Ru Ru Ru Ru Ru Ru Ru Ru Ru Ru Ru Ru Ru Ru Ru Ru Ru Ru Ru Ru Ru Ru Ru Ru Ru Ru Ru Ru Ru Ru Ru Ru Ru Ru Ru Ru Ru Ru Ru Ru Ru Ru Ru Ru Ru Ru Ru Ru Ru Ru Ru Ru Ru Ru Ru Ru Ru Ru Ru Ru Ru Ru Ru Ru Ru Ru Ru Ru Ru Ru Ru Ru Ru Ga", "lowest_form_A": [[2.34, 2.52, 0.0], [1.03, 0.38, 0.72], [0.16, 2.82, 1.34], [3.35, 0.81, 1.94], [1.33, 0.81, 23.94], [-0.16, 2.82, 24.54], [3.65, 0.38, 25.16], [0.0, 6.99, 0.0], [-1.31, 4.85, 0.72], [-2.18, 7.29, 1.34], [1.01, 5.28, 1.94], [-1.01, 5.28, 23.94], [-2.5, 7.29, 24.54], [1.31, 4.85, 25.16], [7.02, 2.52, 0.0], [5.72, 0.38, 0.72], [4.84, 2.82, 1.34], [8.03, 0.81, 1.94], [6.02, 0.81, 23.94], [4.53, 2.82, 24.54], [8.33, 0.38, 25.16], [4.68, 6.99, 0.0], [3.38, 4.85, 0.72], [2.5, 7.29, 1.34], [5.69, 5.28, 1.94], [3.68, 5.28, 23.94], [2.18, 7.29, 24.54], [5.99, 4.85, 25.16], [2.5, 3.23, 2.61], [0.97, 1.2, 3.25], [0.19, 3.66, 3.89], [3.31, 1.62, 4.54], [2.53, 4.07, 5.19], [0.97, 2.04, 5.84], [2.52, 0.01, 6.47], [3.31, 2.45, 7.11], [0.19, 0.41, 7.75], [0.97, 2.86, 8.4], [2.52, 0.83, 9.08], [-1.39, 3.26, 9.71], [0.17, 1.24, 10.3], [0.98, 3.68, 10.98], [2.49, 1.66, 11.6], [-0.05, 1.93, 12.88], [1.34, 4.08, 13.66], [2.15, 1.61, 14.23], [-1.01, 3.64, 14.87], [-0.17, 1.22, 15.52], [1.36, 3.26, 16.17], [2.15, 0.81, 16.81], [-0.97, 2.84, 17.45], [-0.19, 0.4, 18.11], [1.37, 2.43, 18.76], [2.16, -0.01, 19.4], [-0.97, 2.03, 20.04], [2.16, 4.06, 20.68], [1.37, 1.62, 21.33], [-0.19, 3.65, 21.99], [3.71, 1.2, 22.63], [2.18, 3.22, 23.27], [0.16, 7.7, 2.61], [-1.37, 5.67, 3.25], [-2.15, 8.13, 3.89], [0.96, 6.1, 4.55], [0.19, 8.54, 5.2], [-1.37, 6.51, 5.84], [0.18, 4.48, 6.48], [0.97, 6.91, 7.13], [-2.16, 4.88, 7.77], [-1.38, 7.33, 8.42], [0.18, 5.3, 9.07], [-3.7, 7.74, 9.69], [-2.19, 5.72, 10.35], [-1.38, 8.13, 11.01], [0.17, 6.21, 11.63], [-3.67, 8.57, 12.21], [-2.37, 6.46, 12.96], [-0.98, 8.54, 13.63], [-0.13, 6.11, 14.27], [-3.32, 8.12, 14.88], [-2.5, 5.69, 15.53], [-0.98, 7.73, 16.18], [-0.19, 5.28, 16.82], [-3.31, 7.31, 17.46], [-2.53, 4.87, 18.11], [-0.97, 6.9, 18.76], [-0.18, 4.46, 19.4], [-3.31, 6.5, 20.04], [-0.19, 8.53, 20.68], [-0.97, 6.09, 21.34], [-2.53, 8.12, 21.99], [1.37, 5.67, 22.63], [-0.16, 7.7, 23.27], [7.18, 3.23, 2.61], [5.65, 1.2, 3.26], [4.87, 3.66, 3.89], [7.99, 1.62, 4.55], [7.21, 4.06, 5.2], [5.65, 2.04, 5.84], [7.21, 0.01, 6.51], [8.0, 2.45, 7.14], [4.86, 0.4, 7.76], [5.65, 2.84, 8.41], [7.21, 0.82, 9.07], [3.32, 3.29, 9.72], [4.85, 1.24, 10.35], [5.68, 3.61, 10.98], [3.39, 4.13, 12.23], [4.59, 1.97, 12.97], [5.96, 4.09, 13.58], [6.85, 1.63, 14.21], [3.67, 3.65, 14.87], [4.5, 1.23, 15.54], [6.05, 3.25, 16.15], [6.83, 0.81, 16.79], [3.71, 2.84, 17.47], [4.5, 0.4, 18.12], [6.06, 2.43, 18.75], [6.84, -0.0, 19.4], [3.71, 2.03, 20.04], [6.84, 4.06, 20.68], [6.06, 1.62, 21.33], [4.49, 3.65, 21.99], [8.4, 1.2, 22.63], [6.87, 3.22, 23.27], [4.84, 7.7, 2.61], [3.31, 5.67, 3.25], [2.53, 8.13, 3.89], [5.65, 6.09, 4.54], [4.87, 8.54, 5.2], [3.31, 6.51, 5.84], [4.86, 4.47, 6.48], [5.65, 6.9, 7.12], [2.53, 4.88, 7.77], [3.32, 7.32, 8.41], [4.88, 5.28, 9.07], [0.97, 7.76, 9.71], [2.49, 5.74, 10.35], [3.35, 8.15, 11.04], [4.86, 6.12, 11.59], [1.23, 8.75, 12.23], [2.32, 6.44, 12.97], [3.62, 8.56, 13.65], [4.54, 6.12, 14.27], [1.32, 8.14, 14.87], [2.18, 5.71, 15.55], [3.72, 7.73, 16.18], [4.5, 5.28, 16.81], [1.38, 7.32, 17.48], [2.16, 4.87, 18.12], [3.71, 6.9, 18.76], [4.5, 4.46, 19.4], [1.37, 6.5, 20.04], [4.5, 8.53, 20.68], [3.72, 6.09, 21.34], [2.15, 8.12, 21.99], [6.05, 5.67, 22.63], [4.53, 7.7, 23.27], [-1.27, 4.08, 12.24]], "top_of_the_easiest_route_A": [[2.34, 2.52, 0.0], [1.03, 0.38, 0.72], [0.16, 2.82, 1.34], [3.35, 0.81, 1.94], [1.33, 0.81, 23.94], [-0.16, 2.82, 24.54], [3.65, 0.38, 25.16], [0.0, 6.99, 0.0], [-1.31, 4.85, 0.72], [-2.18, 7.29, 1.34], [1.01, 5.28, 1.94], [-1.01, 5.28, 23.94], [-2.5, 7.29, 24.54], [1.31, 4.85, 25.16], [7.02, 2.52, 0.0], [5.72, 0.38, 0.72], [4.84, 2.82, 1.34], [8.03, 0.81, 1.94], [6.02, 0.81, 23.94], [4.53, 2.82, 24.54], [8.33, 0.38, 25.16], [4.68, 6.99, 0.0], [3.38, 4.85, 0.72], [2.5, 7.29, 1.34], [5.69, 5.28, 1.94], [3.68, 5.28, 23.94], [2.18, 7.29, 24.54], [5.99, 4.85, 25.16], [2.5, 3.22, 2.61], [0.98, 1.19, 3.25], [0.2, 3.64, 3.9], [3.32, 1.6, 4.54], [2.54, 4.04, 5.2], [0.99, 2.0, 5.84], [2.54, -0.03, 6.48], [3.34, 2.4, 7.12], [0.21, 0.36, 7.76], [1.0, 2.79, 8.42], [2.56, 0.76, 9.08], [-1.34, 3.19, 9.67], [0.22, 1.15, 10.36], [1.05, 3.59, 10.97], [2.53, 1.54, 11.66], [0.08, 1.93, 12.89], [1.19, 4.31, 13.69], [2.13, 1.83, 14.32], [-1.03, 3.75, 14.86], [-0.16, 1.3, 15.52], [1.34, 3.36, 16.21], [2.14, 0.87, 16.81], [-1.0, 2.89, 17.45], [-0.22, 0.46, 18.12], [1.35, 2.47, 18.77], [2.14, 0.03, 19.41], [-0.99, 2.07, 20.04], [2.14, 4.09, 20.69], [1.36, 1.65, 21.34], [-0.2, 3.67, 21.99], [3.7, 1.22, 22.63], [2.18, 3.24, 23.27], [0.16, 7.69, 2.61], [-1.36, 5.66, 3.25], [-2.14, 8.11, 3.89], [0.98, 6.07, 4.54], [0.2, 8.51, 5.2], [-1.36, 6.47, 5.84], [0.21, 4.43, 6.48], [1.0, 6.86, 7.12], [-2.13, 4.85, 7.79], [-1.34, 7.28, 8.41], [0.22, 5.23, 9.07], [-3.68, 7.68, 9.72], [-2.13, 5.67, 10.35], [-1.3, 8.04, 11.06], [0.27, 6.03, 11.57], [-3.59, 8.45, 12.3], [-1.18, 8.77, 13.57], [-1.16, 6.28, 13.62], [-3.36, 8.2, 14.88], [-2.6, 5.73, 15.63], [-1.01, 7.76, 16.08], [-0.22, 5.35, 16.82], [-3.35, 7.38, 17.49], [-2.56, 4.92, 18.12], [-1.0, 6.96, 18.76], [-0.21, 4.51, 19.37], [-3.33, 6.53, 20.05], [-0.2, 8.56, 20.68], [-0.98, 6.11, 21.33], [-2.54, 8.14, 21.99], [1.36, 5.69, 22.63], [-0.16, 7.71, 23.27], [7.18, 3.22, 2.61], [5.66, 1.19, 3.25], [4.88, 3.64, 3.89], [8.01, 1.6, 4.54], [7.23, 4.04, 5.2], [5.67, 2.0, 5.84], [7.23, -0.03, 6.48], [8.02, 2.4, 7.13], [4.89, 0.35, 7.76], [5.68, 2.79, 8.41], [7.24, 0.76, 9.06], [3.35, 3.2, 9.74], [4.87, 1.17, 10.34], [5.68, 3.61, 10.96], [7.2, 1.53, 11.66], [3.34, 4.03, 12.26], [4.82, 2.01, 12.87], [6.02, 4.28, 13.58], [6.84, 1.73, 14.32], [3.7, 3.74, 14.88], [4.5, 1.29, 15.52], [6.0, 3.32, 16.19], [6.79, 0.84, 16.8], [3.69, 2.89, 17.46], [4.46, 0.44, 18.09], [6.03, 2.46, 18.76], [6.82, 0.03, 19.4], [3.69, 2.06, 20.04], [6.82, 4.09, 20.69], [6.04, 1.64, 21.34], [4.48, 3.67, 21.98], [8.39, 1.22, 22.63], [6.86, 3.24, 23.27], [4.84, 7.69, 2.61], [3.32, 5.66, 3.25], [2.54, 8.11, 3.89], [5.66, 6.07, 4.55], [4.88, 8.51, 5.2], [3.33, 6.48, 5.84], [4.89, 4.43, 6.48], [5.68, 6.87, 7.12], [2.56, 4.83, 7.76], [3.34, 7.27, 8.4], [4.9, 5.24, 9.05], [1.01, 7.68, 9.69], [2.59, 5.65, 10.35], [3.37, 8.08, 10.98], [4.89, 6.04, 11.66], [1.04, 8.51, 12.27], [2.47, 6.44, 12.88], [3.57, 8.64, 13.62], [4.47, 6.2, 14.32], [1.27, 8.13, 14.85], [2.16, 5.78, 15.55], [3.67, 7.82, 16.19], [4.45, 5.35, 16.82], [1.34, 7.35, 17.47], [2.13, 4.92, 18.14], [3.69, 6.96, 18.77], [4.48, 4.5, 19.41], [1.35, 6.54, 20.04], [4.48, 8.57, 20.69], [3.7, 6.12, 21.34], [2.14, 8.14, 21.99], [6.05, 5.69, 22.63], [4.52, 7.71, 23.27], [-1.25, 4.01, 12.2]]}, "run_times": ["search for forms and paths on the learned potential PET-MAD, 13 runs (95 to 160 atoms): 2 to 2,192 s each on 8 vCPUs (AMD EPYC, Intel Xeon).", "search for forms and paths on the learned potential PET-MAD, 2 runs (159 to 161 atoms): 1,811 to 8,803 s each on 16 vCPUs (AMD EPYC, Intel Xeon).", "force constants on the learned potential PET-MAD, from which DFT's optimiser starts, 12 runs (159 to 160 atoms): 39 to 250 s each on 8 vCPUs (AMD EPYC, Intel Xeon).", "r²SCAN relaxations of forms, paths and saddles in the DFT code, 13 runs (159 to 160 atoms): 15 to 129 s each on one H100.", "r²SCAN single point, with a search for lower electronic states, in the DFT code, 15 runs (159 to 160 atoms): 56 to 86 s each on one H100.", "PBEsol stresses of the perfect crystal, for its lattice, in the DFT code (2 atoms): 13 s on 16 vCPUs (AMD EPYC).", "PBEsol single point, with a search for lower electronic states, in the DFT code, 5 runs (159 to 160 atoms): 27 to 34 s each on one H100.", "RPBE stresses of the perfect crystal, for its lattice, in the DFT code (2 atoms): 13 s on 16 vCPUs (AMD EPYC).", "RPBE single point, with a search for lower electronic states, in the DFT code, 6 runs (159 to 160 atoms): 28 to 41 s each on one H100.", "PBEsol single point, with a search for lower electronic states, in the DFT code (160 atoms): 29 s on one H200.", "r²SCAN relaxations of forms, paths and saddles in the DFT code, 6 runs (95 to 96 atoms): 231 to 788 s each on 8 vCPUs (AMD EPYC 9755).", "r²SCAN single point, with a search for lower electronic states, in the DFT code, 6 runs (95 to 96 atoms): 676 to 1,631 s each on 8 vCPUs (AMD EPYC, AMD EPYC 9755).", "PBEsol single point, with a search for lower electronic states, in the DFT code, 4 runs (95 to 96 atoms): 238 to 547 s each on 8 vCPUs (AMD EPYC, AMD EPYC 9755).", "RPBE single point, with a search for lower electronic states, in the DFT code, 4 runs (95 to 96 atoms): 251 to 506 s each on 8 vCPUs (AMD EPYC, AMD EPYC 9755)."]}